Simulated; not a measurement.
{"property": "nucleation of a metal on a surface: a small cluster, flat against heaped", "metal": "Al", "atoms": 2, "substrate": "bare cubic TaN(100), distorted", "series": ["Al clusters on bare cubic TaN(100), distorted, by the number of atoms", "Clusters of 2 atoms on bare cubic TaN(100), distorted, by the metal", "Clusters of 2 Al atoms, by the substrate"], "slab": "The slab was cut from the bulk crystal, with 3 atomic layers. The lowest is held at the bulk's places. Its cell has 96 atoms. Real cubic TaN has vacancies. This perfect, thin slab distorts, which in r²SCAN+rVV10 lifts one top N in four and lowers the energy by about 0.17 eV for each top Ta. That pattern is this cell's, not a measured one, and another functional or an adsorbate can change it. ", "method": "Plane-wave PAW DFT, with a dipole correction, a 3×3 k-mesh and 0.15 eV of Gaussian smearing, from which the energies are extrapolated to none. PBEsol (cutoff 510 eV) chose the structures. r²SCAN+rVV10 (510 eV) and RPBE (510 eV) relaxed those again wherever they give a value, with no wider search. All are on r²SCAN+rVV10's lattice. In the DFT code each final energy had a search for lower electronic states with collinear spins, which doesn't try every magnetic order. There is no spin–orbit, zero-point or thermal term, and no vibrations were calculated. The free atom is in each method's lowest state, which needn't be the real atom's.", "search": "The learned potentials PET-MAD-S v1.6.0 and PET-OMat-S v1.0.0 (with D3) and a third one relaxed 350 random, grown and altered starts, and any that split or came within 4.3 Å of its periodic image was dropped. PBEsol at 450 eV on a 2×2 k-mesh shifted off Γ began to relax 8 of their low structures, and went on with 2, of which 1 had the full settings. A potential also chose some of the relaxations' steps, but every structure here ends on DFT's own forces (at most 0.06 eV/Å, or 0.08 in the other relaxed methods).", "definitions": "A cluster is heaped if an atom sits on top of others, or stands over 1.2 Å above one and clearly further from the slab, so an upright one counts. Any other is called flat, and can be tilted, puckered or even three-dimensional. Either may be a saddle. One under which a bond of the slab has parted counts apart, as reacted. Reactions, alloying and defects weren't searched for. But for their difference, the energies are of the lower of flat and heaped, and a positive binding is a gain.", "known_errors": "This method missed our own marks against measurements. In r²SCAN+rVV10, dimers' binding on metals had a median error of 47% (0.09 eV; always guessing the measured median gives 34%), too strong in 6 of 14, with the right sign in 10 of 11 changes over 0.1 eV. Lone atoms' binding, nearly all on metals, had a median error of 26% (0.53 eV; always guessing the measured median gives 15%), too strong in 21 of 26, with the right sign in 48 of 62 changes over 0.1 eV. Whether the flat cluster of six is the lower gave the observed wetting in 50 of 59 pairs, and wrongly said 'wets' in 9 and 'does not wet' in 0, while guessing that metals alone are wetted gets 50. No nitride, silica or passivated face was among these. A search of twice the effort from another seed, on 25 random pairs of this sort, ended over 0.1 eV lower for 8 of 129 structures and as much higher for 1 (by at most 1.2 eV, or 11% of that one's binding against free atoms). It found 6 forms that the first hadn't, and missed 3. With a denser mesh (and a metal one layer thicker) or a wider sheet, the binding per atom of 12 clusters of four against free atoms moved by at most 0.09 eV (2%). Heaped less flat moved by at most 0.11 eV (10% of its mean size), but for one case whose new search missed the lowest heap, by 2.0 eV.", "doubts": ["Some of these results are doubtful; see the notes after them."], "energies_eV": {"binding per atom, against lone adatoms": {"PBEsol": 0.23, "r²SCAN+rVV10": 0.12, "RPBE": 0.12}, "binding of the last atom, against a lone adatom": {"PBEsol": 0.46, "r²SCAN+rVV10": 0.24, "RPBE": 0.24}, "energy per atom over the bulk metal": {"PBEsol": 0.22, "r²SCAN+rVV10": 0.24, "RPBE": 0.41}, "binding per atom, against free atoms": {"PBEsol": 3.59, "r²SCAN+rVV10": 3.5, "RPBE": 2.74}}, "agreement_on_the_sign": {"binding per atom, against lone adatoms": "all 3 methods agree"}, "forms_not_found": {"heaped": "The potentials' search gave no heaped structure, so DFT tried none."}, "structures_in_PBEsol": {"surface_cell_ang": [[12.41, 0.0], [0.0, 12.41]], "flat": {"shape": "a line", "raised_atoms": 0, "distances_between_neighbours_ang": [2.88], "each_atom's_nearest_in_the_slab_ang": ["N 1.97", "N 1.97"], "heights_over_the_clean_slab's_highest_atom_but_H_ang": [1.57, 1.57], "largest_move_of_a_slab_atom_but_H_ang": 0.19, "bader_charge_e": 0.93, "atoms'_Hirshfeld_moments_muB": [0.0, 0.0], "moment_of_the_cell_muB": 0.0, "work_function_eV": 3.79, "binding_within_the_cluster_lifted_off_and_frozen_eV": 1.72, "binding_of_that_frozen_cluster_to_the_slab_eV": 5.46, "distance_to_its_periodic_image_ang": 9.5, "atoms_from_its_middle_ang": ["Al -0.05 -1.44 0.00", "Al 0.05 1.44 0.00"], "nearest_slab_atoms_ang": ["N 0.04 1.51 -1.97", "N -0.04 -1.52 -1.97", "Ta 1.72 -0.09 -1.90", "Ta -1.72 0.09 -1.90", "Ta 1.66 -3.03 -1.90", "Ta -1.66 3.03 -1.90", "Ta 1.64 3.20 -1.91", "Ta -1.64 -3.21 -1.91"]}}, "lone_adatom": {"binding_against_the_free_atom_eV": {"PBEsol": 3.36, "r²SCAN+rVV10": 3.38, "RPBE": 2.62}, "in_PBEsol": {"each_atom's_nearest_in_the_slab_ang": ["N 1.96"], "heights_over_the_clean_slab's_highest_atom_but_H_ang": [1.54], "largest_move_of_a_slab_atom_but_H_ang": 0.42, "bader_charge_e": 0.46, "atoms'_Hirshfeld_moments_muB": [0.0], "moment_of_the_cell_muB": 0.0, "work_function_eV": 3.67}}, "free_atom's_unpaired_electrons": {"PBEsol": 1.0, "r²SCAN+rVV10": 1.0, "RPBE": 1.0}, "bulk_metal_cohesive_energy_eV": {"PBEsol": 3.81, "r²SCAN+rVV10": 3.74, "RPBE": 3.16}, "clean_slab_in_PBEsol": {"work_function_eV": 3.39}, "notes_on_the_results": {"doubts": ["The program questioned the state or energy of the flat cluster in r²SCAN+rVV10 (unconfirmed_state).", "The clean slab is magnetic in r²SCAN+rVV10, which may be an artefact, and the energies there include whatever of that magnetism the metal quenches."]}, "run_times": ["relaxations with a learned potential, and not DFT, 5 runs (97 to 98 atoms): 1 to 17 s each on one shared H100.", "search for a cluster's structures on the learned potential PET-MAD-S v1.6.0, 2 runs (97 to 98 atoms): 115 to 352 s each on 8 vCPUs (AMD EPYC).", "search for a cluster's structures on the learned potential PET-OMat-S v1.0.0, 2 runs (97 to 98 atoms): 108 to 247 s each on 8 vCPUs (AMD EPYC, Intel Xeon).", "PBEsol points of a first look at a cluster, in the DFT code, 5 runs (97 to 98 atoms): 123 to 206 s each on 8 vCPUs (AMD EPYC, Intel Xeon).", "PBEsol points of a first look at a cluster (first steps chosen on PET-MAD-S v1.6.0, corrected to them), in the DFT code, 4 runs (97 to 98 atoms): 113 to 197 s each on 8 vCPUs (AMD EPYC, Intel Xeon).", "PBEsol points of a first look at a cluster (first steps chosen on PET-OMat-S v1.0.0, corrected to them), in the DFT code, 6 runs (97 to 98 atoms): 132 to 207 s each on 8 vCPUs (AMD EPYC, Intel Xeon).", "PBEsol points that relax a cluster (first steps chosen on PET-OMat-S v1.0.0, corrected to them), in the DFT code, 3 runs (97 to 98 atoms): 103 to 158 s each on 8 vCPUs (AMD EPYC).", "PBEsol points that relax a cluster, with the search for lower states (first steps chosen on PET-OMat-S v1.0.0, corrected to them), in the DFT code, 2 runs (97 to 98 atoms): 461 to 597 s each on 32 vCPUs (AMD EPYC).", "r²SCAN+rVV10 points that relax a cluster, with the search for lower states (first steps chosen on PET-OMat-S v1.0.0, corrected to them), in the DFT code (98 atoms): 2,278 s on 32 vCPUs (AMD EPYC).", "RPBE points that relax a cluster, with the search for lower states (first steps chosen on PET-OMat-S v1.0.0, corrected to them), in the DFT code (98 atoms): 4,633 s on 32 vCPUs (Intel Xeon).", "PBEsol single points of a cluster lifted off its slab, with the search for lower states, in the DFT code (2 atoms): 60 s on 8 vCPUs (Intel Xeon).", "r²SCAN+rVV10 relaxation of a clean slab (96 atoms): 7,899 s on 16 vCPUs (AMD EPYC).", "PBEsol relaxation of a clean slab, 2 runs (96 atoms): 656 to 846 s each on 16 vCPUs (AMD EPYC).", "test of whether clusters break a slab's bonds, on the learned potential PET-MAD-S v1.6.0 (100 atoms): 147 s on 4 vCPUs (AMD EPYC).", "test of whether clusters break a slab's bonds, on the learned potential PET-OMat-S v1.0.0 (100 atoms): 138 s on 4 vCPUs (AMD EPYC).", "drawing of a cluster's random starts, 14 runs (97 to 102 atoms): 2 to 3 s each on 4 vCPUs (AMD EPYC, Intel Xeon).", "PBEsol points that relax a cluster, in the DFT code, 2 runs (97 atoms): 147 to 208 s each on 8 vCPUs (AMD EPYC).", "PBEsol points that relax a cluster (first steps chosen on PET-MAD-S v1.6.0, corrected to them), in the DFT code (97 atoms): 361 s on 8 vCPUs (Intel Xeon).", "PBEsol points that relax a cluster, with the search for lower states, in the DFT code (97 atoms): 981 s on 32 vCPUs (Intel Xeon).", "r²SCAN+rVV10 points that relax a cluster, with the search for lower states, in the DFT code (97 atoms): 3,642 s on 32 vCPUs (AMD EPYC).", "RPBE relaxation of a clean slab, 2 runs (96 atoms): 694 to 1,090 s each on 16 vCPUs (AMD EPYC).", "RPBE points that relax a cluster, with the search for lower states, in the DFT code (97 atoms): 2,038 s on 32 vCPUs (Intel Xeon).", "PBEsol single point of a clean slab, with the search for lower states, in the DFT code (96 atoms): 674 s on 16 vCPUs (AMD EPYC).", "PBEsol states of a free atom in the DFT code (1 atoms): 78 s on 8 vCPUs (AMD EPYC).", "PBEsol relaxation of a bulk metal in the DFT code (1 atoms): 6 s on 8 vCPUs (AMD EPYC).", "r²SCAN+rVV10 single point of a clean slab, with the search for lower states, in the DFT code (96 atoms): 1,190 s on 32 vCPUs (AMD EPYC).", "r²SCAN+rVV10 states of a free atom in the DFT code (1 atoms): 249 s on 8 vCPUs (AMD EPYC).", "r²SCAN+rVV10 relaxation of a bulk metal in the DFT code (1 atoms): 8 s on 8 vCPUs (AMD EPYC).", "RPBE single point of a clean slab, with the search for lower states, in the DFT code (96 atoms): 895 s on 16 vCPUs (AMD EPYC).", "RPBE states of a free atom in the DFT code (1 atoms): 42 s on 8 vCPUs (AMD EPYC).", "RPBE relaxation of a bulk metal in the DFT code (1 atoms): 9 s on 8 vCPUs (AMD EPYC)."]}